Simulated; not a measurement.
{"material": "P2₁3 CoSi(111) on I4₁/a BaAu₂O₄(100)", "family": "metals on semiconductors and insulators", "design": {"substrate": "BaAu2O4", "film": "CoSi", "fit": 1}, "method": "One abrupt interface between two stoichiometric slabs in vacuum, at 0 K, with the film strained to the substrate. Indices are on the axes of each space group's standard setting. Each crystal was relaxed beforehand in r²SCAN+rVV10 in VASP. The learned potential PET-MAD ranked its faces and endings, and with D3 chose the arrangement, and but for magnetic metals and some other magnets set the film's thinning and inner displacements and each slab's far face, which DFT holds as they are. r²SCAN+rVV10 in our DFT code (PAW, 480 eV, dipole correction) relaxed up to 6 Å on each side of the interface, and the same atoms of each slab alone, for up to three pairs of endings. The values are those of the pair with the highest work of separation less the cost of its two cuts, which is the potential's less what the bare slabs gain in DFT. Band edges are those of the unstrained bulk crystals in HSE06, plus any spin–orbit shift from r²SCAN in VASP, lined up by the atoms' potentials in each slab's middle, and followed to the interface along any field there.", "check_against_measurements": {"summary": "The barriers were compared with published measurements on 249 pairs, whatever face was measured and with a pair's two barriers related by its measured gap, and were 0.45 eV off for electrons and 0.53 for holes (root mean square), with the largest misses on wide gaps. Their differences between two substrates under one metal beat predicting none, though for electrons only narrowly without the gaps of over 5 eV, but those between two metals on one substrate didn't: they were 0.44 eV off against 0.38, though 70% of those measured at 0.2 eV or more had the right sign. The works were compared with those of 62 pairs, mostly from liquid drops on ceramics or glass and then raised by 28% (the median by which the solid metals' calculated surface energies exceed their liquids' measured surface tensions), and were 0.76 J/m² too high on average, most of all on nitrides, SiC and diamond, and their differences were worse than predicting none (1.04 against 0.54 J/m²). The dipole is unchecked. Where two metals' barriers were calculated to differ by 0.65 eV or more, the measured difference was typically a third of that, so a ranking of metals is the calculation's, and may not hold in real contacts. The 25 electron barriers that were calculated at 0.6 eV or less, with 1.5 eV or more for holes, were 0.5 eV too low on average. About a fifth of the library was added after this comparison: most of its magnets, ordered alloys and semimetals, every crystal of over 24 atoms, and those with Pr, Nd or a noble gas. Eleven electron barriers with those metals, seven of them Cr's, were then 0.77 eV off, or 0.43 without Cr on BN, which was 2.2 eV too low. Three more were stopped unfinished.", "properties": {"electron barrier": {"bar": "missed, with an error in a change of substrate of 0.63 eV, against a bar of 0.40 and 1.31 for predicting no change", "least_change_taken_as_resolved": "0.65 eV"}, "hole barrier": {"bar": "missed, with an error in a change of substrate of 0.80 eV, against a bar of 0.40 and 1.71 for predicting no change", "least_change_taken_as_resolved": "0.8 eV"}}, "failed": {"a barrier's change between two metals on one substrate": "an error of 0.44 eV, against a bar of 0.40 and 0.38 for predicting no change", "work of separation": "an error in a change of 1.04 J/m², against a bar of 0.45 and 0.54 for predicting no change"}}, "known_limit": "Against measurements of liquid metals on crystals with a gap, this method's works of separation did worse than predicting no change. They are those of ideal, clean faces, and can be many times the measured ones, above all on diamond, SiC and nitrides. Our DFT code often warns that a k-mesh, which is shifted off Γ, lacks the crystal's symmetry. For 107 bulk crystals with that warning, the HSE06 gaps were within 0.1 eV of VASP's. Its effect on the slabs is untested.", "warnings": ["Nothing tests how far the two crystals would react in time, or whether this interface could be grown. Other faces, endings or oxygen contents can give very different values."], "caution": "Some of these results are doubtful; see the notes after them.", "substrate": {"formula": "BaAu2O4", "space_group": "I4_1/a", "lattice_lengths_A": [6.426, 6.426, 10.284], "face": "(100)", "cells_in_the_ending": 1, "outer_planes_before_relaxing": "AuO₂, O₂ at 0.8 Å, Ba₂Au₂ at 1.7 Å, O₂ at 2.7 Å (the cut goes through a plane of Au₂O₄, and leaves it partly filled, with AuO₂)", "on_the_relaxed_bare_face": "each element's outermost atom lies at a depth of 0.0 Å for O, 0.2 Å for Au and 1.5 Å for Ba", "hse06_gap_eV": 3.01, "r2scan_rvv10_gap_without_spin_orbit_coupling_eV": 1.83, "spin_orbit_coupling_included": true, "bare_ionisation_energy_eV": 6.94, "bare_electron_affinity_eV": 3.94}, "film": {"formula": "CoSi", "space_group": "P2_13", "lattice_lengths_A": [4.376, 4.376, 4.376], "face": "(111)", "cells_in_the_ending": 1, "outer_planes_before_relaxing": "Si, Co₃ at 0.8 Å, Si₃ at 1.6 Å, CoSi at 2.4 Å", "on_the_relaxed_bare_face": "each element's outermost atom lies at a depth of 0.0 Å for Si and 0.8 Å for Co", "note": "The lattice lengths are the unstrained crystal's, and the bare levels the strained film's.", "bare_work_function_eV": 5.1}, "fit": "2 cells of CoSi(111) on 1 of BaAu₂O₄(100), with [10-1] along [010], in 66.1 Å² and 164 atoms; the film is strained by +3.8% and −4.1% in the plane and +0.3% along its normal", "values": {"electron_barrier_eV": 1.96, "hole_barrier_eV": 1.04, "work_of_separation_J_per_m2": 4.05, "shortest_distance_across_A": 1.62, "interface_dipole_eV": -0.8}, "standard_errors": {"work_of_separation_J_per_m2": 0.03, "electron_barrier_eV": 0.3, "hole_barrier_eV": 0.3, "interface_dipole_eV": 0.32, "shortest_distance_across_A": 0.01}, "definitions": {"electron_barrier_eV": "The substrate's conduction edge less the Fermi level.", "hole_barrier_eV": "The Fermi level less the substrate's valence edge.", "work_of_separation_J_per_m2": "The energy to part the interface into two relaxed slabs, with the film still strained.", "shortest_distance_across_A": "The shortest distance between an atom of the substrate and one of the film.", "interface_dipole_eV": "How far joining raises the film's levels against the substrate's, from where a common vacuum level puts them.", "standard_errors": "Rough allowances for tied endings, a field in a slab, charge in r²SCAN's bands or a semimetal's gap on the k-mesh. They aren't statistical, and leave out the method's own error."}, "search": ["the learned potential PET-MAD, with D3's dispersion, relaxed 120 placings of 6 pairs of endings, and has a work of separation of 4.19 J/m² for this one", "BaAu₂O₄ ends, before relaxing and in one cell of its face, in AuO₂, O₂ at 0.8 Å, Ba₂Au₂ at 1.7 Å, O₂ at 2.7 Å (the cut goes through a plane of Au₂O₄, and leaves it partly filled, with AuO₂)", "CoSi ends, before relaxing and in one cell of its face, in Si, Co₃ at 0.8 Å, Si₃ at 1.6 Å, CoSi at 2.4 Å", "CoSi is chiral, and the search may have laid it in either hand"], "other_endings": ["in the same DFT with BaAu₂O₄ ending in another arrangement of the same planes, which ranks 0.03 J/m² behind: electron barrier 1.36 eV, hole barrier 1.65 eV, dipole −0.16 eV and work of separation 3.99 J/m², with a bare ionisation energy of 6.91 eV for BaAu₂O₄ and Si–O nearest across (its joined cell's furthest atom, of O, moved 2.73 Å; less sure, for a field in a slab, states deep in a bare slab's gap, a rearranged joined cell, a rearranged bare slab and the start of a reaction or of mixing)", "in the same DFT with BaAu₂O₄ ending in O, AuO₂ at 0.7 Å, O at 1.3 Å, Ba₂Au₂ at 2.3 Å (the cut goes through a plane of O₂, and leaves it partly filled, with O), which ranks 0.40 J/m² behind: electron barrier 1.83 eV, hole barrier 1.18 eV, dipole −1.05 eV and work of separation 3.70 J/m², with a bare ionisation energy of 7.32 eV for BaAu₂O₄ and Si–O nearest across (its joined cell's furthest atom, of O, moved 2.37 Å; less sure, for states deep in a bare slab's gap, a rearranged joined cell, a rearranged bare slab and the start of a reaction or of mixing)", "another pair of endings ties with the first, in this ranking or in the potential's alone, so its values could have come first"], "bonding": "shortest distance across 1.62 Å (Si–O, the film's atom first); contacts within 1.17 times their covalent radii and 0.7 Å of both atoms' shortest: Si–O 6.1 per nm² at 1.62–1.65 Å, Co–O 6.1 per nm² at 1.93–1.98 Å, Si–Au 1.5 per nm² at 2.29 Å, Co–Au 3.0 per nm² at 2.44–2.52 Å", "structure": {"cell_A": [[6.426, 0.0, 0.0], [0.0, 10.284, 0.0], [0.0, 0.0, 46.08]], "symbols": "O Au O O O Ba Ba Au Au O O O O Au Au O O O O Ba Ba Au Au O O O O Au Au O O O O Ba Ba Au Au O O O O Au Au O O O O Ba Ba Au Au O O O O Au Au O O O O Ba Ba Au Au O O O O Au Au O O O O Ba Ba Au Au O O O Au O Co Si Si Si Co Co Co Si Co Si Si Si Co Co Co Si Co Si Si Si Co Co Co Si Co Si Si Si Co Co Co Si Co Si Si Si Co Co Co Si Co Si Si Si Co Co Co Si Co Si Si Si Co Co Co Si Co Si Si Si Co Co Co Si Co Si Si Si Co Co Co Si Co Si Si Si Co Co Co Si", "substrate_atoms": 84, "positions_from_the_learned_potential_A": [[5.47, 8.14, 6.86], [0.12, 6.53, 7.06], [0.8, 4.71, 7.17], [1.87, 7.4, 7.43], [4.96, 0.52, 7.82], [0.01, 2.45, 8.34], [3.09, 5.23, 8.4], [1.69, 9.02, 8.53], [4.8, 9.01, 8.52], [1.55, 0.52, 9.39], [4.62, 7.17, 9.4], [2.27, 3.07, 9.9], [5.42, 4.62, 9.9], [3.25, 1.31, 10.05], [6.34, 6.38, 10.05], [4.11, 9.8, 10.24], [0.83, 8.16, 10.22], [4.97, 2.11, 10.68], [1.68, 5.61, 10.67], [3.2, 7.7, 11.67], [6.41, 0.02, 11.64], [4.82, 3.85, 11.64], [1.6, 3.85, 11.63], [4.71, 5.62, 12.6], [1.49, 2.09, 12.6], [5.48, 8.19, 13.14], [2.27, 9.8, 13.14], [0.0, 6.43, 13.26], [3.21, 1.29, 13.26], [0.95, 4.66, 13.37], [4.16, 3.05, 13.37], [1.72, 7.23, 13.91], [4.93, 0.48, 13.91], [6.43, 2.57, 14.86], [3.21, 5.14, 14.86], [1.61, 9.0, 14.86], [4.82, 9.0, 14.86], [1.49, 0.48, 15.81], [4.71, 7.23, 15.81], [2.27, 3.05, 16.36], [5.48, 4.66, 16.36], [3.21, 1.29, 16.47], [0.0, 6.43, 16.47], [4.16, 9.8, 16.58], [0.95, 8.19, 16.58], [4.93, 2.09, 17.13], [1.72, 5.62, 17.13], [3.21, 7.71, 18.08], [0.0, 0.0, 18.08], [4.82, 3.86, 18.08], [1.61, 3.86, 18.08], [4.71, 5.62, 19.02], [1.49, 2.09, 19.02], [5.48, 8.19, 19.57], [2.27, 9.8, 19.57], [0.0, 6.43, 19.68], [3.21, 1.29, 19.68], [0.95, 4.66, 19.8], [4.16, 3.05, 19.8], [1.72, 7.23, 20.34], [4.93, 0.48, 20.34], [0.01, 2.67, 21.33], [3.12, 5.05, 21.45], [1.61, 9.02, 21.25], [4.79, 8.99, 21.28], [1.58, 0.57, 21.99], [4.62, 7.25, 22.24], [2.27, 2.94, 22.85], [5.55, 4.78, 22.76], [3.25, 1.24, 22.92], [6.38, 6.59, 22.9], [4.21, 9.74, 23.04], [0.89, 8.37, 23.01], [4.74, 1.85, 24.06], [1.62, 5.83, 23.63], [3.13, 7.78, 24.51], [0.53, 0.53, 24.35], [4.74, 4.34, 24.52], [1.03, 5.14, 25.51], [5.13, 7.2, 26.19], [1.84, 1.95, 26.16], [0.77, 8.91, 26.17], [4.31, 0.77, 25.87], [3.86, 3.76, 26.27], [5.74, 4.99, 39.22], [3.18, 1.86, 38.7], [3.59, 4.51, 38.7], [0.84, 3.49, 38.73], [5.05, 2.89, 37.89], [1.66, 5.46, 37.9], [4.16, 6.59, 37.88], [5.77, 4.98, 37.08], [2.53, 3.26, 36.85], [3.14, 5.32, 36.18], [0.32, 2.74, 36.17], [4.14, 1.76, 36.18], [5.08, 6.33, 35.39], [4.83, 3.76, 35.36], [0.94, 4.83, 35.38], [2.56, 3.26, 34.59], [2.52, 6.68, 34.33], [6.34, 3.6, 33.63], [0.32, 6.16, 33.64], [4.13, 5.19, 33.66], [1.87, 4.61, 32.89], [1.61, 2.04, 32.87], [4.15, 3.12, 32.87], [2.56, 6.69, 32.06], [5.73, 4.97, 31.83], [3.14, 1.87, 31.09], [3.54, 4.44, 31.1], [0.91, 3.49, 31.12], [5.05, 2.9, 30.38], [1.64, 5.46, 30.37], [4.16, 6.56, 30.39], [5.76, 4.98, 29.54], [2.54, 3.24, 29.3], [3.12, 5.3, 28.55], [0.29, 2.73, 28.59], [4.11, 1.74, 28.51], [4.99, 6.35, 27.95], [4.82, 3.74, 27.93], [0.98, 4.78, 27.97], [2.27, 3.46, 26.57], [2.52, 10.14, 39.22], [6.4, 7.0, 38.7], [0.38, 9.66, 38.7], [4.05, 8.63, 38.73], [1.84, 8.03, 37.89], [4.87, 0.31, 37.9], [0.95, 1.45, 37.88], [2.56, 10.12, 37.08], [5.74, 8.4, 36.85], [6.35, 0.18, 36.18], [3.53, 7.88, 36.17], [0.92, 6.91, 36.18], [1.87, 1.19, 35.39], [1.62, 8.9, 35.36], [4.15, 9.97, 35.38], [5.78, 8.41, 34.59], [5.73, 1.54, 34.33], [3.13, 8.74, 33.63], [3.54, 1.02, 33.64], [0.92, 0.05, 33.66], [5.08, 9.75, 32.89], [4.82, 7.18, 32.87], [0.94, 8.26, 32.87], [5.78, 1.55, 32.07], [2.52, 10.11, 31.83], [6.35, 7.01, 31.1], [0.33, 9.58, 31.11], [4.13, 8.63, 31.12], [1.84, 8.04, 30.39], [4.85, 0.32, 30.38], [0.96, 1.42, 30.39], [2.56, 10.12, 29.54], [5.75, 8.38, 29.32], [6.35, 0.17, 28.59], [3.49, 7.86, 28.58], [0.91, 6.89, 28.55], [1.77, 1.2, 27.96], [1.6, 8.88, 27.93], [4.24, 9.89, 28.0], [5.72, 8.57, 26.81]], "relaxed_positions_A": [[5.47, 8.14, 6.86], [0.12, 6.53, 7.06], [0.8, 4.71, 7.17], [1.87, 7.4, 7.43], [4.96, 0.52, 7.82], [0.01, 2.45, 8.34], [3.09, 5.23, 8.4], [1.69, 9.02, 8.53], [4.8, 9.01, 8.52], [1.55, 0.52, 9.39], [4.62, 7.17, 9.4], [2.27, 3.07, 9.9], [5.42, 4.62, 9.9], [3.25, 1.31, 10.05], [6.34, 6.38, 10.05], [4.11, 9.8, 10.24], [0.83, 8.16, 10.22], [4.97, 2.11, 10.68], [1.68, 5.61, 10.67], [3.2, 7.7, 11.67], [6.41, 0.02, 11.64], [4.82, 3.85, 11.64], [1.6, 3.85, 11.63], [4.71, 5.62, 12.6], [1.49, 2.09, 12.6], [5.48, 8.19, 13.14], [2.27, 9.8, 13.14], [0.0, 6.43, 13.26], [3.21, 1.29, 13.26], [0.95, 4.66, 13.37], [4.16, 3.05, 13.37], [1.72, 7.23, 13.91], [4.93, 0.48, 13.91], [6.43, 2.57, 14.86], [3.21, 5.14, 14.86], [1.61, 9.0, 14.86], [4.82, 9.0, 14.86], [1.49, 0.48, 15.81], [4.71, 7.23, 15.81], [2.27, 3.05, 16.36], [5.48, 4.66, 16.36], [3.21, 1.29, 16.47], [0.0, 6.43, 16.47], [4.16, 9.8, 16.58], [0.95, 8.19, 16.58], [4.93, 2.09, 17.13], [1.72, 5.62, 17.13], [3.21, 7.71, 18.08], [0.0, 0.0, 18.08], [4.82, 3.86, 18.08], [1.61, 3.86, 18.08], [4.71, 5.62, 19.02], [1.49, 2.09, 19.02], [5.48, 8.19, 19.57], [2.27, 9.8, 19.57], [0.0, 6.43, 19.68], [3.21, 1.29, 19.68], [0.95, 4.66, 19.8], [4.16, 3.05, 19.8], [1.72, 7.23, 20.34], [4.93, 0.48, 20.34], [0.01, 2.66, 21.28], [3.13, 5.06, 21.38], [1.59, 9.02, 21.25], [4.77, 8.98, 21.27], [1.56, 0.58, 22.0], [4.58, 7.23, 22.2], [2.3, 2.95, 22.92], [5.5, 4.74, 22.73], [3.25, 1.24, 22.91], [6.34, 6.56, 22.87], [4.13, 9.71, 23.01], [0.84, 8.35, 23.0], [4.74, 1.79, 24.07], [1.58, 5.76, 23.58], [3.08, 7.69, 24.4], [0.57, 0.57, 24.33], [4.75, 4.25, 24.5], [0.99, 4.94, 25.42], [5.06, 7.26, 26.21], [1.96, 1.88, 26.21], [0.72, 8.95, 26.21], [4.31, 0.44, 25.75], [3.92, 3.7, 26.28], [5.73, 5.0, 39.29], [3.18, 1.87, 38.78], [3.59, 4.52, 38.78], [0.84, 3.49, 38.81], [5.05, 2.89, 37.97], [1.65, 5.46, 37.98], [4.16, 6.6, 37.96], [5.77, 4.99, 37.16], [2.52, 3.26, 36.92], [3.13, 5.33, 36.26], [0.32, 2.74, 36.25], [4.13, 1.77, 36.26], [5.08, 6.33, 35.47], [4.83, 3.76, 35.44], [0.93, 4.83, 35.45], [2.56, 3.27, 34.67], [2.51, 6.69, 34.41], [6.34, 3.6, 33.71], [0.32, 6.17, 33.72], [4.13, 5.2, 33.74], [1.87, 4.62, 32.97], [1.61, 2.05, 32.94], [4.15, 3.13, 32.95], [2.55, 6.7, 32.12], [5.72, 4.97, 31.9], [3.14, 1.88, 31.18], [3.54, 4.45, 31.18], [0.92, 3.51, 31.19], [5.07, 2.91, 30.44], [1.63, 5.47, 30.39], [4.16, 6.57, 30.42], [5.78, 5.0, 29.57], [2.54, 3.26, 29.39], [3.13, 5.29, 28.58], [0.31, 2.75, 28.66], [4.11, 1.77, 28.65], [5.0, 6.37, 27.98], [4.85, 3.73, 27.97], [1.02, 4.76, 27.94], [2.31, 3.43, 26.52], [2.52, 10.14, 39.29], [6.39, 7.01, 38.78], [0.38, 9.66, 38.78], [4.05, 8.63, 38.81], [1.84, 8.03, 37.97], [4.87, 0.32, 37.98], [0.94, 1.46, 37.96], [2.56, 10.13, 37.16], [5.74, 8.41, 36.92], [6.35, 0.19, 36.26], [3.53, 7.88, 36.25], [0.92, 6.91, 36.26], [1.87, 1.19, 35.47], [1.61, 8.91, 35.44], [4.15, 9.98, 35.45], [5.77, 8.41, 34.67], [5.72, 1.55, 34.41], [3.13, 8.74, 33.71], [3.53, 1.02, 33.72], [0.92, 0.06, 33.74], [5.08, 9.76, 32.97], [4.82, 7.19, 32.94], [0.93, 8.27, 32.95], [5.77, 1.56, 32.14], [2.52, 10.11, 31.91], [6.34, 7.02, 31.17], [0.33, 9.59, 31.19], [4.12, 8.64, 31.19], [1.83, 8.03, 30.42], [4.85, 0.33, 30.44], [0.96, 1.42, 30.45], [2.55, 10.12, 29.62], [5.76, 8.39, 29.38], [6.36, 0.17, 28.67], [3.49, 7.89, 28.63], [0.89, 6.88, 28.59], [1.8, 1.21, 28.04], [1.58, 8.88, 27.97], [4.23, 9.94, 28.06], [5.58, 8.73, 26.67]], "largest_force_eV_per_A": 0.068}, "notes_on_the_results": {"warnings": ["Alone, the slab of BaAu₂O₄ has states deep in its gap, as a face that isn't fully reconstructed does. Its bare levels, the dipole and the work may therefore be far from a real surface's, and so may the line-up where the crystals hardly bond.", "The joined cell has rearranged, moving an atom of O in BaAu₂O₄ by 1.8 Å, and another search could end elsewhere.", "The crystals have begun to react or mix, and the values include that. These atoms have lost at least half of their shortest bonds to their own crystal, and are bonded to the other: 1 Au of BaAu₂O₄ (from O to Si), 4 O of BaAu₂O₄ (from Au to Si) and 1 Au of BaAu₂O₄ (from O to Co)."]}, "run_times": ["structure search with the learned potential PET-MAD and D3 (164 atoms): 680 s on 16 vCPUs (Intel Xeon).", "r²SCAN+rVV10 potentials and edges of a bulk crystal in our DFT code (14 atoms): 7 s on 16 vCPUs (AMD EPYC).", "HSE06 band edges of a bulk crystal in our DFT code (14 atoms): 18 s on 16 vCPUs (Intel Xeon).", "r²SCAN+rVV10 relaxation of a slab in our DFT code, 7 runs (80 to 164 atoms): 178 to 1,559 s each on 16 vCPUs (Intel Xeon).", "r²SCAN+rVV10 single point of a slab in our DFT code, 3 runs (164 atoms): 310 to 429 s each on 60 vCPUs (Intel Xeon).", "r²SCAN+rVV10 single point of a slab in our DFT code, 4 runs (80 to 84 atoms): 126 to 194 s each on 16 vCPUs (AMD EPYC, Intel Xeon)."]}